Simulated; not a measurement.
{"formula": "Li2MnPoO6", "space_group": "Pnn2", "property": "effective masses", "method": {"name": "r²SCAN without spin–orbit coupling or phonons, as the bare bands' conductivity masses, averaged over each edge's carriers at 300 K", "program": "The DFT code and BoltzTraP2 26.3.1"}, "notes": ["A carrier's mass is the harmonic mean over directions.", "The distance to the next band is the least at one k-point, among the states within 0.1 eV of the edge.", "Spin–orbit coupling on its heavy atoms can change the masses markedly.", "The moments are held in their order, which a real crystal may have lost at 300 K. Another order, even of nearly the same energy, can halve or double a heavy mass.", "The remaining notes are on the crystal's structure and ground state.", "Nearly all the compounds of Po from which the hull is built are copies of like elements' compounds, so a missing competing phase is likelier than usual.", "r²SCAN can choose the wrong magnetic order, or give one to a crystal that really has none."], "caution": "Some of these results are doubtful; see the notes after them.", "values": {"electron_mass_mₑ": 2.3, "electron_masses_by_direction_mₑ": {"along c": 1.6, "along b": 2.6, "along a": 3.9}, "electron_density_of_states_mass_mₑ": 3.6, "effective_density_of_conduction_states_at_300_K_per_cm3": 1.7e+20, "distance_to_the_next_conduction_band_of_its_spin_eV": 0.0, "hole_mass_mₑ": 8.3, "hole_masses_by_direction_mₑ": {"along c": 5.0, "along b": 10, "along a": 15}, "hole_density_of_states_mass_mₑ": 12, "effective_density_of_valence_states_at_300_K_per_cm3": 1.1e+21, "distance_to_the_next_valence_band_of_its_spin_eV": 0.0}, "structure": {"cell": {"a": 4.888, "b": 5.126, "c": 8.425}, "sites": [["Li", "2a", 0, 0, 0], ["Li", "2b", 0, 0.5, 0.3851], ["Mn", "2a", 0, 0, 0.5958], ["Po", "2b", 0, 0.5, 0.7858], ["O", "4c", 0.2044, 0.3092, 0.6015], ["O", "4c", 0.2081, 0.8424, 0.7619], ["O", "4c", 0.2347, 0.8358, 0.4437]], "relaxed_in": "r²SCAN", "starting_structure": "a guess, made by putting other elements into another crystal's structure, with its cell estimated from like compounds, by learned potentials and a fit to DFT's volumes"}, "ground_state": {"method": "r²SCAN", "program": "dft", "energy_above_hull_meV_per_atom": 97, "magnetic_order": "antiferromagnetic"}, "notes_on_the_results": {"notes": ["Two bands of one spin meet at the conduction bottom, to within 5 meV.", "The magnetic cell is twice as large as the crystal's primitive cell. That folds the bands, so the next band can be the same one, brought from another wavevector.", "The remaining notes are on the crystal's structure and ground state.", "Without a U, the gap in r²SCAN of a compound with moments on an open d shell can be several times too narrow."], "on_the_method": {"known_error": "We have no test on magnets or on bands as narrow as its holes', whose masses depend strongly on the functional, and whose real carriers often hop as small polarons."}}, "run_times": {"this_property": ["r²SCAN single point with band energies, 7 runs (40 atoms, 96 k-points, spin-polarised): from 1.9 min (bands at 32 k-points) to 9.6 min (bands at 210 k-points) on 16 vCPUs (Intel Xeon), summing to 43 min.", "BoltzTraP2, band interpolation and Boltzmann transport (40 atoms, 26 bands, 380 irreducible k-points): 7 s on 4 vCPUs (AMD EPYC).", "Together these used 12 vCPU-hours."]}}